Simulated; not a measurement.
{"material": "P4₁32 Mo₃Al₂C(110) on Fm-3m Mg₂Sn(110)", "family": "metals on semiconductors and insulators", "design": {"substrate": "Mg2Sn", "film": "Mo3Al2C", "fit": 1}, "method": "One abrupt interface between two stoichiometric slabs in vacuum, at 0 K, with the film strained to the substrate. Indices are on the axes of each space group's standard setting. Each crystal was relaxed beforehand in r²SCAN+rVV10 in VASP. The learned potential PET-MAD ranked its faces and endings, and with D3 chose the arrangement, and but for magnetic metals and some other magnets set the film's thinning and inner displacements and each slab's far face, which DFT holds as they are. r²SCAN+rVV10 in our DFT code (PAW, 480 eV, dipole correction) relaxed up to 6 Å on each side of the interface, and the same atoms of each slab alone, for up to three pairs of endings. The values are those of the pair with the highest work of separation less the cost of its two cuts, which is the potential's less what the bare slabs gain in DFT. Band edges are those of the unstrained bulk crystals in HSE06, plus any spin–orbit shift from r²SCAN in VASP, lined up by the atoms' potentials in each slab's middle, and followed to the interface along any field there.", "check_against_measurements": {"summary": "The barriers were compared with published measurements on 249 pairs, whatever face was measured and with a pair's two barriers related by its measured gap, and were 0.45 eV off for electrons and 0.53 for holes (root mean square), with the largest misses on wide gaps. Their differences between two substrates under one metal beat predicting none, though for electrons only narrowly without the gaps of over 5 eV, but those between two metals on one substrate didn't: they were 0.44 eV off against 0.38, though 70% of those measured at 0.2 eV or more had the right sign. The works were compared with those of 62 pairs, mostly from liquid drops on ceramics or glass and then raised by 28% (the median by which the solid metals' calculated surface energies exceed their liquids' measured surface tensions), and were 0.76 J/m² too high on average, most of all on nitrides, SiC and diamond, and their differences were worse than predicting none (1.04 against 0.54 J/m²). The dipole is unchecked. Where two metals' barriers were calculated to differ by 0.65 eV or more, the measured difference was typically a third of that, so a ranking of metals is the calculation's, and may not hold in real contacts. The 25 electron barriers that were calculated at 0.6 eV or less, with 1.5 eV or more for holes, were 0.5 eV too low on average. About a fifth of the library was added after this comparison: most of its magnets, ordered alloys and semimetals, every crystal of over 24 atoms, and those with Pr, Nd or a noble gas. Eleven electron barriers with those metals, seven of them Cr's, were then 0.77 eV off, or 0.43 without Cr on BN, which was 2.2 eV too low. Three more were stopped unfinished.", "properties": {"electron barrier": {"bar": "missed, with an error in a change of substrate of 0.63 eV, against a bar of 0.40 and 1.31 for predicting no change", "least_change_taken_as_resolved": "0.65 eV"}, "hole barrier": {"bar": "missed, with an error in a change of substrate of 0.80 eV, against a bar of 0.40 and 1.71 for predicting no change", "least_change_taken_as_resolved": "0.8 eV"}}, "failed": {"a barrier's change between two metals on one substrate": "an error of 0.44 eV, against a bar of 0.40 and 0.38 for predicting no change", "work of separation": "an error in a change of 1.04 J/m², against a bar of 0.45 and 0.54 for predicting no change"}}, "known_limit": "Against measurements of liquid metals on crystals with a gap, this method's works of separation did worse than predicting no change. They are those of ideal, clean faces, and can be many times the measured ones, above all on diamond, SiC and nitrides. Our DFT code often warns that a k-mesh, which is shifted off Γ, lacks the crystal's symmetry. For 107 bulk crystals with that warning, the HSE06 gaps were within 0.1 eV of VASP's. Its effect on the slabs is untested.", "warnings": ["Nothing tests how far the two crystals would react in time, or whether this interface could be grown. Other faces, endings or oxygen contents can give very different values."], "caution": "Some of these results are doubtful; see the notes after them.", "substrate": {"formula": "Mg2Sn", "space_group": "Fm-3m", "lattice_lengths_A": [6.737, 6.737, 6.737], "face": "(110)", "cells_in_the_ending": 1, "outer_planes_before_relaxing": "Mg₂Sn, Mg₂Sn at 2.4 Å", "on_the_relaxed_bare_face": "each element's outermost atom lies at a depth of 0.0 Å for Sn and 0.3 Å for Mg", "hse06_gap_eV": 0.04, "r2scan_rvv10_gap_without_spin_orbit_coupling_eV": 0.2, "spin_orbit_coupling_included": true, "bare_ionisation_energy_eV": 3.9, "bare_electron_affinity_eV": 3.86}, "film": {"formula": "Mo3Al2C", "space_group": "P4_132", "lattice_lengths_A": [6.846, 6.846, 6.846], "face": "(110)", "cells_in_the_ending": 1, "outer_planes_before_relaxing": "Mo₂Al₂, Mo₂Al₂ at 1.0 Å, Al₂C at 1.8 Å, Mo₂ at 2.1 Å", "on_the_relaxed_bare_face": "each element's outermost atom lies at a depth of 0.0 Å for Al, 0.3 Å for Mo and 1.9 Å for C", "note": "The lattice lengths are the unstrained crystal's, and the bare levels the strained film's.", "bare_work_function_eV": 4.2}, "fit": "1 cell of Mo₃Al₂C(110) on 2 of Mg₂Sn(110), with [001] along [001], in 64.2 Å² and 132 atoms; the film is strained by −1.6% and −1.6% in the plane and +1.4% along its normal", "values": {"electron_barrier_eV": 0.19, "hole_barrier_eV": -0.15, "work_of_separation_J_per_m2": 2.17, "shortest_distance_across_A": 2.69, "interface_dipole_eV": 0.14}, "standard_errors": {"work_of_separation_J_per_m2": 0.1, "electron_barrier_eV": 0.24, "hole_barrier_eV": 0.24, "interface_dipole_eV": 0.34, "shortest_distance_across_A": 0.26}, "definitions": {"electron_barrier_eV": "The substrate's conduction edge less the Fermi level.", "hole_barrier_eV": "The Fermi level less the substrate's valence edge.", "work_of_separation_J_per_m2": "The energy to part the interface into two relaxed slabs, with the film still strained.", "shortest_distance_across_A": "The shortest distance between an atom of the substrate and one of the film.", "interface_dipole_eV": "How far joining raises the film's levels against the substrate's, from where a common vacuum level puts them.", "standard_errors": "Rough allowances for tied endings, a field in a slab, charge in r²SCAN's bands or a semimetal's gap on the k-mesh. They aren't statistical, and leave out the method's own error."}, "search": ["the learned potential PET-MAD, with D3's dispersion, relaxed 30 placings of 3 pairs of endings, and has a work of separation of 2.16 J/m² for this one", "Mg₂Sn ends, before relaxing and in one cell of its face, in Mg₂Sn, Mg₂Sn at 2.4 Å", "Mo₃Al₂C ends, before relaxing and in one cell of its face, in Mo₂Al₂, Mo₂Al₂ at 1.0 Å, Al₂C at 1.8 Å, Mo₂ at 2.1 Å", "Mo₃Al₂C is chiral, and the search may have laid it in either hand"], "other_endings": ["in the same DFT with Mo₃Al₂C ending in Mo₂Al₂, Al₂C at 0.8 Å, Mo₂ at 1.2 Å, Mo at 1.6 Å, which ranks 0.20 J/m² behind: electron barrier −0.11 eV, hole barrier 0.15 eV, dipole +0.68 eV and work of separation 1.88 J/m², with a bare work function of 4.44 eV for Mo₃Al₂C and C–Mg nearest across (its joined cell's furthest atom, of Mg, moved 1.17 Å; less sure, for charge in r²SCAN's own bands and a negative barrier)", "in the same DFT with Mo₃Al₂C ending in Al₂C, Mo₂ at 0.4 Å, Mo at 0.7 Å, Mo₂C₂ at 1.2 Å, which ranks 0.22 J/m² behind: electron barrier −0.06 eV, hole barrier 0.10 eV, dipole +0.69 eV and work of separation 1.97 J/m², with a bare work function of 4.48 eV for Mo₃Al₂C and C–Mg nearest across (its joined cell's furthest atom, of Mg, moved 1.18 Å; less sure, for charge in r²SCAN's own bands and a negative barrier)", "another pair of endings ties with the first, in this ranking or in the potential's alone, so its values could have come first"], "bonding": "shortest distance across 2.69 Å (Al–Mg, the film's atom first); contacts within 1.17 times their covalent radii and 0.7 Å of both atoms' shortest: Al–Mg 9.3 per nm² at 2.69–2.99 Å, Mo–Sn 6.2 per nm² at 2.84–3.05 Å, Mo–Mg 12.5 per nm² at 2.93–3.39 Å, Al–Sn 3.1 per nm² at 2.95–2.97 Å", "structure": {"cell_A": [[0.0, 6.737, 0.0], [-9.528, 0.0, 0.0], [0.0, 0.0, 50.4]], "symbols": "Mg Mg Sn Mg Mg Sn Mg Mg Sn Mg Mg Sn Mg Mg Sn Mg Mg Sn Mg Mg Sn Mg Mg Sn Mg Mg Sn Mg Mg Sn Mg Mg Sn Mg Mg Sn Mg Mg Sn Mg Mg Sn Mg Mg Sn Mg Mg Sn Mg Mg Sn Mg Mg Sn Mg Mg Sn Mg Mg Sn Al Al C Mo Mo Mo Mo Mo C C Mo Mo Mo Al Al C Al Al Mo Mo Mo Mo Al Al Al Al C Mo Mo Mo Mo Mo C C Mo Mo Mo Al Al C Al Al Mo Mo Mo Mo Al Al Al Al C Mo Mo Mo Mo Mo C C Mo Mo Mo Al Al C Al Al Mo Mo Mo Mo Al Al", "substrate_atoms": 60, "positions_from_the_learned_potential_A": [[-4.76, 4.91, 6.88], [-4.76, 1.83, 6.88], [-2.38, 3.37, 6.59], [-2.38, 1.73, 9.06], [-2.38, 5.0, 9.06], [-4.77, 0.0, 9.09], [-4.76, 5.05, 11.48], [-4.76, 1.68, 11.48], [-2.38, 3.37, 11.48], [-2.38, 1.68, 13.86], [-2.38, 5.05, 13.86], [-4.76, 0.0, 13.86], [-4.76, 5.05, 16.25], [-4.76, 1.68, 16.25], [-2.38, 3.37, 16.25], [-2.38, 1.68, 18.63], [-2.38, 5.05, 18.63], [-4.76, 0.0, 18.63], [-4.76, 5.05, 21.01], [-4.76, 1.68, 21.01], [-2.38, 3.37, 21.01], [-2.38, 1.68, 23.39], [-2.38, 5.05, 23.39], [-4.76, 0.0, 23.39], [-4.82, 5.06, 25.84], [-4.71, 1.67, 25.84], [-2.39, 3.36, 25.72], [-1.97, 2.1, 28.47], [-2.43, 5.26, 27.86], [-4.77, 6.73, 28.25], [-9.53, 4.91, 6.88], [-9.53, 1.83, 6.88], [-7.14, 3.37, 6.59], [-7.15, 1.73, 9.06], [-7.14, 5.0, 9.06], [-0.0, 0.0, 9.09], [0.0, 5.05, 11.48], [0.0, 1.68, 11.48], [-7.15, 3.37, 11.48], [-7.15, 1.68, 13.86], [-7.15, 5.05, 13.86], [0.0, 0.0, 13.86], [0.0, 5.05, 16.25], [0.0, 1.68, 16.25], [-7.15, 3.37, 16.25], [-7.15, 1.68, 18.63], [-7.15, 5.05, 18.63], [0.0, 0.0, 18.63], [0.0, 5.05, 21.01], [0.0, 1.68, 21.01], [-7.15, 3.37, 21.01], [-7.15, 1.68, 23.39], [-7.15, 5.05, 23.39], [0.0, 0.0, 23.39], [-9.48, 5.05, 25.76], [-0.05, 1.69, 25.76], [-7.14, 3.38, 25.72], [-7.1, 1.47, 27.85], [-7.56, 4.64, 28.47], [-0.0, 6.74, 28.21], [-6.71, 2.09, 43.79], [-2.83, 4.65, 43.8], [-0.0, 6.73, 43.81], [-7.54, 6.28, 43.21], [-1.99, 0.45, 43.2], [-4.76, 0.0, 42.94], [-9.07, 1.56, 42.52], [-0.45, 5.17, 42.52], [-6.01, 4.99, 42.73], [-3.52, 1.74, 42.73], [-4.77, 3.37, 42.27], [-1.99, 2.81, 41.72], [-7.54, 3.92, 41.71], [-2.95, 5.4, 41.38], [-6.57, 1.33, 41.38], [-9.53, 3.36, 41.49], [-1.2, 0.38, 40.66], [-8.33, 6.35, 40.66], [-3.94, 1.16, 40.56], [-5.58, 5.57, 40.56], [-0.79, 4.52, 39.79], [-8.73, 2.21, 39.78], [-3.58, 3.75, 39.61], [-5.94, 2.98, 39.6], [-1.83, 2.07, 38.92], [-7.69, 4.66, 38.92], [-4.76, 6.73, 38.97], [-2.74, 6.22, 38.6], [-6.78, 0.52, 38.6], [-9.52, 0.0, 38.2], [-4.31, 1.68, 37.73], [-5.21, 5.05, 37.73], [-1.19, 5.05, 37.73], [-8.32, 1.68, 37.72], [-9.53, 3.36, 37.25], [-6.78, 2.85, 36.86], [-2.74, 3.89, 36.86], [-7.7, 5.43, 36.51], [-1.82, 1.3, 36.51], [-4.76, 3.36, 36.48], [-5.95, 0.4, 35.85], [-3.57, 6.33, 35.85], [-8.7, 1.16, 35.65], [-0.83, 5.56, 35.65], [-5.59, 4.53, 34.9], [-3.93, 2.2, 34.9], [-8.33, 3.76, 34.72], [-1.19, 2.98, 34.72], [-6.6, 2.06, 34.04], [-2.93, 4.68, 34.04], [-9.52, 6.73, 34.08], [-7.51, 6.21, 33.73], [-2.01, 0.52, 33.74], [-4.76, 6.74, 33.33], [-9.09, 1.63, 32.82], [-0.44, 5.1, 32.83], [-5.95, 5.07, 32.83], [-3.57, 1.65, 32.82], [-4.76, 3.37, 32.39], [-2.03, 2.85, 32.08], [-7.5, 3.88, 32.08], [-2.91, 5.47, 31.61], [-6.61, 1.26, 31.61], [-0.0, 3.37, 31.68], [-1.23, 0.46, 30.86], [-8.31, 6.27, 30.86], [-3.97, 1.12, 30.81], [-5.57, 5.61, 30.81], [-0.72, 4.47, 30.08], [-8.82, 2.27, 30.08], [-3.52, 3.71, 29.94], [-6.01, 3.02, 29.94]], "relaxed_positions_A": [[-4.76, 4.91, 6.88], [-4.76, 1.83, 6.88], [-2.38, 3.37, 6.59], [-2.38, 1.73, 9.06], [-2.38, 5.0, 9.06], [-4.77, 0.0, 9.09], [-4.76, 5.05, 11.48], [-4.76, 1.68, 11.48], [-2.38, 3.37, 11.48], [-2.38, 1.68, 13.86], [-2.38, 5.05, 13.86], [-4.76, 0.0, 13.86], [-4.76, 5.05, 16.25], [-4.76, 1.68, 16.25], [-2.38, 3.37, 16.25], [-2.38, 1.68, 18.63], [-2.38, 5.05, 18.63], [-4.76, 0.0, 18.63], [-4.76, 5.05, 21.01], [-4.76, 1.68, 21.01], [-2.38, 3.37, 21.01], [-2.38, 1.68, 23.39], [-2.38, 5.05, 23.39], [-4.76, 0.0, 23.39], [-4.79, 5.03, 25.82], [-4.75, 1.64, 25.85], [-2.38, 3.32, 25.74], [-2.18, 1.99, 28.44], [-2.36, 5.21, 27.88], [-4.76, 6.59, 28.32], [-9.53, 4.91, 6.88], [-9.53, 1.83, 6.88], [-7.14, 3.37, 6.59], [-7.15, 1.73, 9.06], [-7.14, 5.0, 9.06], [-0.0, 0.0, 9.09], [0.0, 5.05, 11.48], [0.0, 1.68, 11.48], [-7.15, 3.37, 11.48], [-7.15, 1.68, 13.86], [-7.15, 5.05, 13.86], [0.0, 0.0, 13.86], [0.0, 5.05, 16.25], [0.0, 1.68, 16.25], [-7.15, 3.37, 16.25], [-7.15, 1.68, 18.63], [-7.15, 5.05, 18.63], [0.0, 0.0, 18.63], [0.0, 5.05, 21.01], [0.0, 1.68, 21.01], [-7.15, 3.37, 21.01], [-7.15, 1.68, 23.39], [-7.15, 5.05, 23.39], [0.0, 0.0, 23.39], [-9.48, 5.04, 25.76], [-0.02, 1.68, 25.77], [-7.15, 3.36, 25.8], [-7.07, 1.46, 28.03], [-7.54, 4.74, 28.49], [-0.03, 6.79, 28.28], [-6.72, 2.13, 43.89], [-2.83, 4.69, 43.9], [-0.01, 6.77, 43.91], [-7.55, 6.32, 43.31], [-2.0, 0.5, 43.31], [-4.77, 0.04, 43.04], [-9.08, 1.6, 42.62], [-0.46, 5.21, 42.62], [-6.02, 5.03, 42.83], [-3.53, 1.78, 42.83], [-4.77, 3.41, 42.37], [-2.0, 2.86, 41.82], [-7.55, 3.96, 41.81], [-2.96, 5.45, 41.49], [-6.58, 1.37, 41.48], [-9.53, 3.4, 41.59], [-1.2, 0.42, 40.77], [-8.33, 6.39, 40.77], [-3.95, 1.2, 40.67], [-5.59, 5.61, 40.66], [-0.79, 4.56, 39.89], [-8.74, 2.25, 39.89], [-3.58, 3.79, 39.71], [-5.95, 3.03, 39.7], [-1.84, 2.11, 39.03], [-7.7, 4.7, 39.03], [-4.77, 6.77, 39.08], [-2.74, 6.26, 38.7], [-6.79, 0.56, 38.7], [-9.53, 0.04, 38.31], [-4.32, 1.72, 37.83], [-5.22, 5.09, 37.83], [-1.2, 5.09, 37.83], [-8.33, 1.72, 37.82], [-9.54, 3.41, 37.35], [-6.79, 2.89, 36.96], [-2.75, 3.93, 36.96], [-7.71, 5.48, 36.61], [-1.83, 1.34, 36.61], [-4.77, 3.4, 36.59], [-5.96, 0.44, 35.95], [-3.58, 6.38, 35.95], [-8.71, 1.21, 35.75], [-0.84, 5.61, 35.76], [-5.62, 4.55, 34.96], [-3.91, 2.29, 34.94], [-8.33, 3.81, 34.81], [-1.19, 3.03, 34.82], [-6.62, 2.09, 34.12], [-2.93, 4.75, 34.11], [-9.44, 6.73, 34.21], [-7.45, 6.26, 33.71], [-1.93, 0.6, 33.94], [-4.75, 6.85, 33.4], [-9.11, 1.59, 32.84], [-0.45, 5.25, 32.84], [-5.84, 5.06, 32.91], [-3.44, 1.56, 32.77], [-4.76, 3.28, 32.47], [-2.03, 2.93, 32.22], [-7.52, 3.91, 32.21], [-2.97, 5.56, 31.68], [-6.64, 1.34, 31.68], [-0.0, 3.44, 31.86], [-1.32, 0.57, 30.91], [-8.31, 6.31, 30.91], [-4.09, 1.21, 30.73], [-5.65, 5.69, 30.95], [-0.68, 4.49, 30.17], [-8.91, 2.37, 30.16], [-3.49, 3.75, 30.02], [-6.03, 3.14, 30.03]], "largest_force_eV_per_A": 0.044}, "notes_on_the_results": {"warnings": ["r²SCAN all but closes Mg₂Sn's gap, so its edges are less sure.", "The Fermi level has reached r²SCAN's own valence band, whose carriers hold it back, so the barriers are less sure. The edges are read just behind the relaxed atoms.", "A negative barrier's size isn't reliable, since the edges were corrected after the charge had settled, and the k-mesh misses the band's extremum. It means that there is little or no barrier, and that the other is about the gap."]}, "run_times": ["structure search with the learned potential PET-MAD and D3 (132 atoms): 390 s on 16 vCPUs (AMD EPYC).", "r²SCAN+rVV10 potentials and edges of a bulk crystal in our DFT code (3 atoms): 4 s on 16 vCPUs (AMD EPYC).", "HSE06 band edges of a bulk crystal in our DFT code (3 atoms): 6 s on 16 vCPUs (AMD EPYC).", "r²SCAN+rVV10 relaxation of a slab in our DFT code, 7 runs (60 to 132 atoms): 57 to 946 s each on 16 vCPUs (AMD EPYC).", "r²SCAN+rVV10 single point of a slab in our DFT code, 7 runs (60 to 132 atoms): 70 to 456 s each on 16 vCPUs (AMD EPYC, Intel Xeon)."]}